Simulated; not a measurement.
{"series": "Diffusion of Hf along grain boundaries of Ir (fcc)", "what_changes": "the boundary", "about": "These values are gathered from the members' own records, and the series may have further members that aren't given here. A pair of members is compared in the methods that have both. The methods disagree on it if two put it in opposite orders, each by more than any stated margin, and it's otherwise too close to tell if one is within that margin. Signs are counted likewise. A percentage is null where the mean size is within the margin. Agreement between methods doesn't show that they're right.", "quantities": [{"quantity": "activation energy in the easiest direction, in eV", "methods_and_checks": ["r²SCAN forms and saddles in the DFT code, from a learned potential's search, with the other methods as single points on those structures, scaled to their own lattices. They're at 0 K, with one defect in a small periodic cell. Each activation energy counts from the lowest state in its own cell, so a boundary that binds the mover can have a higher one than the crystal and still carry more. H, B, C, N and O were made to travel only as interstitials. This sort missed its lab check, of activation energies in metals. Differences between guests in one metal were off by 0.41 eV, or 148% of their measured size. Differences between metals' self-diffusion were off by 0.50 eV, or 54% of their measured size. Most guests' measurements are of the triple product, which includes segregation, and were compared with the route's top over the guest in the perfect crystal. The median of three of our higher-energy boundaries stood for a polycrystal. Each was taken in its easiest direction, though a real polycrystal needs the harder ones too."], "members": [{"member": "Σ11 (113)[1-10] symmetric tilt boundary", "r²SCAN": 2.9, "PBEsol": 3.13, "RPBE": 2.71}, {"member": "Σ5 (210)[001] symmetric tilt boundary", "r²SCAN": 3.04, "PBEsol": 3.28, "RPBE": 2.81}, {"member": "Σ5 (310)[001] symmetric tilt boundary", "note": "For Hf as an interstitial, or on a site beside an interstitial Ir atom, at the boundary: in this narrow cell it can travel through its periodic image, by a closed row of displaced atoms or by leaving a part of itself behind, which is no lone defect's route. Such forms, and the hops whose proposed paths do so, were set aside. ", "r²SCAN": 3.37, "PBEsol": 3.47, "RPBE": 3.15}], "agreement": {"margin": 0.05, "all methods": {"on_each_member's_sign": {"agree": 3, "disagree": 0}, "on_each_pair's_order": {"agree": 3, "disagree": 0}}, "PBEsol against r²SCAN": {"on_each_member's_sign": {"agree": 3, "disagree": 0}, "on_each_pair's_order": {"agree": 3, "disagree": 0}, "mean_difference": 0.19, "mean_absolute_difference_as_percent_of_the_mean_size": 6.1, "mean_absolute_difference_in_changes_between_members_as_percent_of_their_mean_size": 29.8}, "RPBE against r²SCAN": {"on_each_member's_sign": {"agree": 3, "disagree": 0}, "on_each_pair's_order": {"agree": 3, "disagree": 0}, "mean_difference": -0.213, "mean_absolute_difference_as_percent_of_the_mean_size": 6.9, "mean_absolute_difference_in_changes_between_members_as_percent_of_their_mean_size": 8.5}}}, {"quantity": "segregation energy of the lowest state, in eV (negative where it's bound)", "methods_and_checks": ["r²SCAN forms and saddles in the DFT code, from a learned potential's search, with the other methods as single points on those structures, scaled to their own lattices. They're at 0 K, with one defect in a small periodic cell. Each activation energy counts from the lowest state in its own cell, so a boundary that binds the mover can have a higher one than the crystal and still carry more. H, B, C, N and O were made to travel only as interstitials. This sort missed its lab check, of activation energies in metals. Differences between guests in one metal were off by 0.41 eV, or 148% of their measured size. Differences between metals' self-diffusion were off by 0.50 eV, or 54% of their measured size. Most guests' measurements are of the triple product, which includes segregation, and were compared with the route's top over the guest in the perfect crystal. The median of three of our higher-energy boundaries stood for a polycrystal. Each was taken in its easiest direction, though a real polycrystal needs the harder ones too."], "members": [{"member": "Σ11 (113)[1-10] symmetric tilt boundary", "r²SCAN": -0.3, "PBEsol": -0.34, "RPBE": -0.32}, {"member": "Σ5 (210)[001] symmetric tilt boundary", "r²SCAN": -0.79, "PBEsol": -0.89, "RPBE": -0.81}, {"member": "Σ5 (310)[001] symmetric tilt boundary", "note": "For Hf as an interstitial, or on a site beside an interstitial Ir atom, at the boundary: in this narrow cell it can travel through its periodic image, by a closed row of displaced atoms or by leaving a part of itself behind, which is no lone defect's route. Such forms, and the hops whose proposed paths do so, were set aside. ", "r²SCAN": -1.04, "PBEsol": -1.15, "RPBE": -1.04}], "agreement": {"margin": 0.05, "all methods": {"on_each_member's_sign": {"agree": 3, "disagree": 0}, "on_each_pair's_order": {"agree": 3, "disagree": 0}}, "PBEsol against r²SCAN": {"on_each_member's_sign": {"agree": 3, "disagree": 0}, "on_each_pair's_order": {"agree": 3, "disagree": 0}, "mean_difference": -0.0833, "mean_absolute_difference_as_percent_of_the_mean_size": 11.7, "mean_absolute_difference_in_changes_between_members_as_percent_of_their_mean_size": 9.5}, "RPBE against r²SCAN": {"on_each_member's_sign": {"agree": 3, "disagree": 0}, "on_each_pair's_order": {"agree": 3, "disagree": 0}, "mean_difference": -0.0133, "mean_absolute_difference_as_percent_of_the_mean_size": 1.9, "mean_absolute_difference_in_changes_between_members_as_percent_of_their_mean_size": 2.7}}}, {"quantity": "activation energy in the easiest direction less the perfect crystal's, in eV", "methods_and_checks": ["r²SCAN forms and saddles in the DFT code, from a learned potential's search, with the other methods as single points on those structures, scaled to their own lattices. They're at 0 K, with one defect in a small periodic cell. Each activation energy counts from the lowest state in its own cell, so a boundary that binds the mover can have a higher one than the crystal and still carry more. H, B, C, N and O were made to travel only as interstitials. This sort missed its lab check, of activation energies in metals. Differences between guests in one metal were off by 0.41 eV, or 148% of their measured size. Differences between metals' self-diffusion were off by 0.50 eV, or 54% of their measured size. Most guests' measurements are of the triple product, which includes segregation, and were compared with the route's top over the guest in the perfect crystal. The median of three of our higher-energy boundaries stood for a polycrystal. Each was taken in its easiest direction, though a real polycrystal needs the harder ones too."], "members": [{"member": "Σ11 (113)[1-10] symmetric tilt boundary", "r²SCAN": -1.28, "PBEsol": -1.4, "RPBE": -1.2}, {"member": "Σ5 (210)[001] symmetric tilt boundary", "r²SCAN": -1.15, "PBEsol": -1.25, "RPBE": -1.1}, {"member": "Σ5 (310)[001] symmetric tilt boundary", "note": "For Hf as an interstitial, or on a site beside an interstitial Ir atom, at the boundary: in this narrow cell it can travel through its periodic image, by a closed row of displaced atoms or by leaving a part of itself behind, which is no lone defect's route. Such forms, and the hops whose proposed paths do so, were set aside. ", "r²SCAN": -0.81, "PBEsol": -1.05, "RPBE": -0.76}], "agreement": {"margin": 0.05, "all methods": {"on_each_member's_sign": {"agree": 3, "disagree": 0}, "on_each_pair's_order": {"agree": 3, "disagree": 0}}, "PBEsol against r²SCAN": {"on_each_member's_sign": {"agree": 3, "disagree": 0}, "on_each_pair's_order": {"agree": 3, "disagree": 0}, "mean_difference": -0.153, "mean_absolute_difference_as_percent_of_the_mean_size": 14.2, "mean_absolute_difference_in_changes_between_members_as_percent_of_their_mean_size": 29.8}, "RPBE against r²SCAN": {"on_each_member's_sign": {"agree": 3, "disagree": 0}, "on_each_pair's_order": {"agree": 3, "disagree": 0}, "mean_difference": 0.06, "mean_absolute_difference_as_percent_of_the_mean_size": 5.6, "mean_absolute_difference_in_changes_between_members_as_percent_of_their_mean_size": 6.4}}}, {"quantity": "activation energy of that mover's dilute flux in the easiest direction less the perfect crystal's, in eV (with the segregation energy counted)", "methods_and_checks": ["r²SCAN forms and saddles in the DFT code, from a learned potential's search, with the other methods as single points on those structures, scaled to their own lattices. They're at 0 K, with one defect in a small periodic cell. Each activation energy counts from the lowest state in its own cell, so a boundary that binds the mover can have a higher one than the crystal and still carry more. H, B, C, N and O were made to travel only as interstitials. This sort missed its lab check, of activation energies in metals. Differences between guests in one metal were off by 0.41 eV, or 148% of their measured size. Differences between metals' self-diffusion were off by 0.50 eV, or 54% of their measured size. Most guests' measurements are of the triple product, which includes segregation, and were compared with the route's top over the guest in the perfect crystal. The median of three of our higher-energy boundaries stood for a polycrystal. Each was taken in its easiest direction, though a real polycrystal needs the harder ones too."], "members": [{"member": "Σ11 (113)[1-10] symmetric tilt boundary", "r²SCAN": -1.58, "PBEsol": -1.74, "RPBE": -1.51}, {"member": "Σ5 (210)[001] symmetric tilt boundary", "r²SCAN": -1.93, "PBEsol": -2.13, "RPBE": -1.91}, {"member": "Σ5 (310)[001] symmetric tilt boundary", "note": "For Hf as an interstitial, or on a site beside an interstitial Ir atom, at the boundary: in this narrow cell it can travel through its periodic image, by a closed row of displaced atoms or by leaving a part of itself behind, which is no lone defect's route. Such forms, and the hops whose proposed paths do so, were set aside. ", "r²SCAN": -1.85, "PBEsol": -2.2, "RPBE": -1.8}], "agreement": {"margin": 0.05, "all methods": {"on_each_member's_sign": {"agree": 3, "disagree": 0}, "on_each_pair's_order": {"agree": 2, "disagree": 1}}, "PBEsol against r²SCAN": {"on_each_member's_sign": {"agree": 3, "disagree": 0}, "on_each_pair's_order": {"agree": 2, "disagree": 1}, "mean_difference": -0.237, "mean_absolute_difference_as_percent_of_the_mean_size": 13.2, "mean_absolute_difference_in_changes_between_members_as_percent_of_their_mean_size": 54.3}, "RPBE against r²SCAN": {"on_each_member's_sign": {"agree": 3, "disagree": 0}, "on_each_pair's_order": {"agree": 3, "disagree": 0}, "mean_difference": 0.0467, "mean_absolute_difference_as_percent_of_the_mean_size": 2.6, "mean_absolute_difference_in_changes_between_members_as_percent_of_their_mean_size": 14.3}}}]}